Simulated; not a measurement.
{"formula": "AuIn5Te8", "space_group": "C2", "property": "surface energy and band edges", "of": {"face": "(1 1 0)", "terminations": ["Te, with 3 Te at 0.26 Å beneath it as cut", "AuIn2, with 3 Te at 0.69 Å beneath it as cut"]}, "method": {"name": "r²SCAN+rVV10 on a slab", "program": "dft"}, "notes": ["The cut breaks 3.0 In–Te (2.85 to 2.87 Å) and 1.5 Au–Te (2.74 Å) bonds per nm², for the two new faces together.", "The slab's two sides differ, so its energy and stress are their means, and any pair of numbers is in the order of the terminations.", "The slab is bare and stoichiometric. A learned potential (PET-OMat) chose its cut.", "The values leave out spin–orbit coupling.", "The remaining notes are on the crystal's structure and ground state.", "The ground state's two gaps alone don't show whether spin–orbit coupling has inverted the bands.", "Without spin–orbit coupling, a narrow gap in r²SCAN+rVV10 of a compound of Sb, Te, Hg or Tl can be too wide as well as too narrow.", "With spin–orbit coupling a gap in r²SCAN+rVV10 is usually too narrow, unless the bands are inverted, so it needn't be nearer the real one than the gap without."], "caution": "Some of these results are doubtful; see the notes after them.", "values": {"mean_surface_energy_J_per_m2": null, "ionisation_energy_eV": null, "electron_affinity_eV": null}, "structure": {"cell": {"a": 8.832, "b": 12.441, "c": 8.834, "beta": 90.15}, "sites": [["Au", "2a", 0, 0, 0], ["In", "2a", 0, 0.485, 0], ["In", "2b", 0, 0.0086, 0.5], ["In", "2b", 0, 0.4952, 0.5], ["In", "4c", 0.2367, 0.2466, 0.2431], ["Te", "4c", 0.0194, 0.6331, 0.2474], ["Te", "4c", 0.034, 0.1334, 0.7575], ["Te", "4c", 0.2396, 0.8619, 0.0261], ["Te", "4c", 0.2453, 0.8603, 0.4751]], "relaxed_in": "r²SCAN+rVV10", "starting_structure": "a guess, made by putting other elements into another crystal's structure, and relaxing or resizing it with learned potentials", "slab": {"atoms": 42, "thickness_A": 21.6, "surface_cell": {"a": 7.63, "b": 8.83, "gamma": 90.1}}}, "ground_state": {"method": "r²SCAN+rVV10", "program": "dft", "energy_above_hull_meV_per_atom": 0, "magnetic_order": "none"}, "notes_on_the_results": {"notes": ["As cut, the slab seems to have an electric field inside, from a polar cut or from charge that passes between its sides, and it wasn't relaxed. Another termination of this face needn't have one. Such a field tilts a slab's levels, and makes its energy depend on its thickness. So its figures are unreliable, and none is given as a value."], "on_the_method": {"known_error": "None applies, since it gives no value."}}, "run_times": {"this_property": ["The learned potential PET-OMat, first guess at the structure, which DFT may not use (14 atoms): 8 s on 4 vCPUs (Intel Xeon).", "The learned potential PET-OMat, screening and relaxations of candidate slabs, 4 runs (at most 128 atoms): from 1.7 min (1 face) to 8.8 min (16 faces) on 16 vCPUs, summing to 15 min.", "r²SCAN+rVV10 relaxation in a fixed cell, 9 runs (cell with vacuum): from 45 s (28 atoms, 9 k-points, 6 steps) to 8.3 min (84 atoms, 15 k-points, 10 steps) on 16 vCPUs, summing to 24 min.", "r²SCAN+rVV10 single point, 33 runs: from 7 s (14 atoms, 4×4×4 k-mesh) to 12 min (84 atoms, 32 k-points, cell with vacuum) on 16 vCPUs, summing to 77 min.", "r²SCAN+rVV10 single point with band energies, 3 runs (cell with vacuum): from 2.6 min (42 atoms, 16 k-points, bands at 20 k-points) to 6.5 min (70 atoms, 12 k-points, bands at 14 k-points) on 16 vCPUs, summing to 12 min.", "r²SCAN+rVV10 single point with band energies, 2 runs (14 atoms, 45 k-points, bands at 1 k-point): 20 to 21 s each on 4 vCPUs (AMD EPYC).", "HSE06 single point with band energies (14 atoms, 45 k-points, bands at 3 k-points): 93 s on 32 vCPUs (Intel Xeon).", "HSE06 single point, 4 runs (cell with vacuum): from 2.0 min (42 atoms, 4 k-points) to 11 min (56 atoms, 6 k-points) on 16 vCPUs, summing to 21 min.", "Together these used 40 vCPU-hours.", "These runs were for 8 cuts of its faces together."]}}